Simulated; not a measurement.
{"formula": "NaSmCl4", "space_group": "P-1", "property": "Bader charges", "method": {"name": "r²SCAN+rVV10, with Bader's analysis of the density", "program": "our DFT code", "known_error": "In our tests on ten compounds of lanthanides with 4f in the core, our DFT code's charge on the lanthanide was 0.03 to 0.08 e higher than VASP's, and no other element's differed by more."}, "notes": ["A Bader charge is not an oxidation state: in a salt it's usually smaller, and in an alloy it also counts how the atoms share the space.", "Our own script averages the atoms' charges, and gives any maximum of the density on a bond between two like atoms of a non-metal or metalloid to those atoms.", "The remaining notes are on the crystal's structure and ground state.", "Sm is calculated as trivalent, with its 4f electrons held in the core, so their moment and levels are left out. Its PAW file is pslibrary's, regenerated with an added f projector that was set by agreement with VASP.", "Sm's empty 4f level may really lie below the conduction band, and narrow the gap.", "The gap in r²SCAN+rVV10 is usually too narrow, unless a real 4f level lies inside it."], "caution": "The crystal's structure or ground state is in some doubt; see the notes after the results.", "values": {"mean_charges_e": {"Na": 0.9, "Sm": 2.14, "Cl": -0.76}, "mean_basin_volumes_Å3": {"Na": 9.5, "Sm": 17.0, "Cl": 31.1}}, "structure": {"cell": {"a": 6.55, "b": 6.718, "c": 6.965, "alpha": 89.89, "beta": 88.66, "gamma": 80.46}, "sites": [["Na", "2i", 0.2237, 0.1902, 0.0432], ["Sm", "2i", 0.2115, 0.7027, 0.4427], ["Cl", "2i", 0.06, 0.4963, 0.7521], ["Cl", "2i", 0.0841, 0.9949, 0.7202], ["Cl", "2i", 0.4001, 0.7847, 0.1213], ["Cl", "2i", 0.4189, 0.3022, 0.3838]], "relaxed_in": "r²SCAN+rVV10", "starting_structure": "a guess, made by putting other elements into another crystal's structure, and relaxing or resizing it with learned potentials"}, "ground_state": {"method": "r²SCAN+rVV10", "program": "our DFT code", "energy_above_hull_meV_per_atom": 24, "magnetic_order_without_4f_moments": "none"}, "notes_on_the_results": {"notes": ["The remaining notes are on the crystal's structure and ground state.", "Learned potentials relaxed some other structures of this formula and put them higher, and DFT didn't calculate them, so one may still be lower."]}, "run_times": {"this_property": ["Our DFT code, r²SCAN+rVV10 single point with Bader charges (12 atoms, 144 k-points): 15 s on 16 vCPUs (Intel Xeon)."]}}